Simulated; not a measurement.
{"title": "Ordered monolayers of R–NH₂ (R = dodecyl) on bare Ir(111)", "method": "Plane-wave PAW DFT in VASP 6.6.1, at 0 K with no vibrations. rev-vdW-DF2 relaxed the structures, and r²SCAN+rVV10, optB88-vdW and BEEF-vdW are single points on those. The three vdW-DFs use VASP's recommended PAW datasets at 500 eV, and r²SCAN+rVV10 harder ones at 600 eV. The single points have real-space projectors, a dipole correction and on a metal a finer mesh of k-points than the relaxations. Smearing is Gaussian, of 0.15 eV on a metal and otherwise 0.03, and energies are extrapolated to none. At each density, rigid molecules with extended chains were packed from random starts, the learned potential PET-MAD-S with D3 relaxed and varied the best of those, and DFT relaxed the lowest few. The free molecule is the lowest of up to four conformers, with its chain extended.", "known_errors": "This kind of calculation missed our marks against measured monolayers, each of which was compared at its measured density, or else at the one with the lowest energy per molecule. For 33 layers the change of work function was off by 0.5 to 0.6 eV (69 to 87%, by the functional), mostly too negative, which is about as poor as guessing one value. Only 8 of those were measured from a clean face, and there rev-vdW-DF2 was off by 0.4 eV (56%). The tilts of 22 were off by 23° (109%), mostly too large. The thicknesses of 13 were off by 18%, and the densities of 18 by 19%, both mostly too small. The energies are unchecked. A second, harder search of 55 random layers found a packing over 0.1 eV lower for 3 of them, by up to 0.3 eV (16%). It moved their changes of work function, which depend strongly on the packing, by about 0.14 eV (12%) on average, and by up to 1.6 eV. Finer k-points moved 16 layers' energies by at most 0.02 eV (0.3% on average). The layer is a perfect crystal with at most three molecules in its cell, on a flat face. So small a cell can space the heads unevenly, which overstates a layer's crowding. A real layer has disordered chains, domains and pinholes, and may rebuild the face, as thiolates do on Cu, Ag and Au by binding adatoms. The search started from the stated form of the head, with acidic protons free to move, so another form may be lower. No barrier to forming the layer, or to its falling apart, was calculated. The energies leave out the entropy that a gas loses on binding, and any solvent, so they don't by themselves say which density forms. ", "face": {"name": "bare Ir(111)", "made": "The slab was cut from the bulk crystal, with 4 atomic layers. The lowest 2 are held at the bulk's places. It keeps the lattice constants of r²SCAN+rVV10, and was relaxed again in each layer's own cell."}, "molecule": {"formula": "C₁₂H₂₇N", "smiles": "NCCCCCCCCCCCC", "R": "dodecyl"}, "equation": "R–NH₂ → RNH₂*", "notation": "* marks what is on the face, and a negative energy is downhill from the clean face and the gas. A tilt is from the face's normal, and the thickness runs from the clean face's highest atom to each molecule's highest, both other than H, and is averaged over the cell's molecules. The change of work function is that of the vacuum level over the face, against that under the slab.", "layers": [{"molecules_per_nm²": 5.24, "area_per_molecule_Å²": 19.1, "molecules_in_the_cell": 1, "k_points": "10×10", "energy_of_the_equation_per_molecule_eV": {"rev-vdW-DF2": -1.89, "r²SCAN+rVV10": -1.99, "optB88-vdW": -2.25, "BEEF-vdW": -1.43}, "energy_per_area_in_rev-vdW-DF2_eV_per_nm²": -9.9, "change_of_work_function_eV": {"rev-vdW-DF2": -3.71, "r²SCAN+rVV10": -3.76, "optB88-vdW": -3.69, "BEEF-vdW": -3.64}, "work_function_of_the_clean_slab_eV": {"rev-vdW-DF2": 5.79, "r²SCAN+rVV10": 5.64, "optB88-vdW": 5.77, "BEEF-vdW": 5.72}, "tilt_of_each_tail_degrees": [4], "thickness_Å": 17.3, "gauche_bonds_within_the_cell's_tails": 0, "each_molecule's_bonds_to_the_face_Å": ["N–Ir 2.18"], "packings_relaxed_with_the_potential": 56, "DFT's_other_packings_above_it_eV_per_molecule": [0.01, 0.01]}, {"molecules_per_nm²": 4.49, "area_per_molecule_Å²": 22.3, "molecules_in_the_cell": 2, "k_points": "5×9", "energy_of_the_equation_per_molecule_eV": {"rev-vdW-DF2": -2.01, "r²SCAN+rVV10": -2.14, "optB88-vdW": -2.38, "BEEF-vdW": -1.4}, "energy_per_area_in_rev-vdW-DF2_eV_per_nm²": -9.0, "change_of_work_function_eV": {"rev-vdW-DF2": -3.44, "r²SCAN+rVV10": -3.49, "optB88-vdW": -3.43, "BEEF-vdW": -3.38}, "work_function_of_the_clean_slab_eV": {"rev-vdW-DF2": 5.78, "r²SCAN+rVV10": 5.64, "optB88-vdW": 5.77, "BEEF-vdW": 5.72}, "tilt_of_each_tail_degrees": [38, 38], "thickness_Å": 14.3, "gauche_bonds_within_the_cell's_tails": 0, "each_molecule's_bonds_to_the_face_Å": ["N–Ir 2.20", "N–Ir 2.19"], "packings_relaxed_with_the_potential": 80, "DFT's_other_packings_above_it_eV_per_molecule": [0.07, 0.08]}, {"molecules_per_nm²": 3.93, "area_per_molecule_Å²": 25.5, "molecules_in_the_cell": 1, "k_points": "9×9", "energy_of_the_equation_per_molecule_eV": {"rev-vdW-DF2": -2.14, "r²SCAN+rVV10": -2.31, "optB88-vdW": -2.52, "BEEF-vdW": -1.46}, "energy_per_area_in_rev-vdW-DF2_eV_per_nm²": -8.4, "change_of_work_function_eV": {"rev-vdW-DF2": -3.12, "r²SCAN+rVV10": -3.15, "optB88-vdW": -3.09, "BEEF-vdW": -3.06}, "work_function_of_the_clean_slab_eV": {"rev-vdW-DF2": 5.78, "r²SCAN+rVV10": 5.63, "optB88-vdW": 5.76, "BEEF-vdW": 5.72}, "tilt_of_each_tail_degrees": [47], "thickness_Å": 12.4, "gauche_bonds_within_the_cell's_tails": 0, "each_molecule's_bonds_to_the_face_Å": ["N–Ir 2.18"], "packings_relaxed_with_the_potential": 70, "DFT's_other_packings_above_it_eV_per_molecule": [0.0, 0.03]}], "between_the_densities": {"molecules_per_nm²_with_the_lowest_energy_per_molecule": {"rev-vdW-DF2": 3.93, "r²SCAN+rVV10": 3.93, "optB88-vdW": 3.93, "BEEF-vdW": 3.93}, "one_density_is_within_0.05_eV_of_the_lowest_in_every_method": true, "energy_of_each_added_molecule_eV": {"from 3.93 to 4.49 per nm²": {"rev-vdW-DF2": -1.0, "r²SCAN+rVV10": -1.0, "optB88-vdW": -1.4, "BEEF-vdW": -1.0}, "from 4.49 to 5.24 per nm²": {"rev-vdW-DF2": -1.2, "r²SCAN+rVV10": -1.1, "optB88-vdW": -1.5, "BEEF-vdW": -1.6}}, "note": "An added molecule's energy is a small difference between two layers, which magnifies their errors several times."}, "structure_of_one_layer": {"molecules_per_nm²": 4.49, "cell_Å": [[-9.488, -2.348, 0.0], [0.0, -4.695, 0.0], [0.0, 0.0, 42.0]], "atoms_Å": ["Ir -2.71 -3.13 1.00 held", "Ir -1.36 -3.91 3.21 held", "Ir 0.01 -4.70 5.43", "Ir -8.14 -3.12 7.69", "Ir 0.00 -3.13 1.00 held", "Ir -8.13 -6.26 3.21 held", "Ir -6.79 -2.35 5.44", "Ir -5.43 -3.13 7.62", "Ir -1.36 -0.78 1.00 held", "Ir 0.00 -1.57 3.21 held", "Ir -8.13 -4.69 5.44", "Ir -6.77 -5.48 7.62", "Ir -6.78 -5.48 1.00 held", "Ir -5.42 -1.57 3.21 held", "Ir -4.07 -2.34 5.44", "Ir -2.69 -3.13 7.61", "Ir -8.13 -3.13 1.00 held", "Ir -6.78 -3.91 3.21 held", "Ir -5.42 -4.69 5.43", "Ir -4.06 -5.49 7.69", "Ir -5.42 -3.13 1.00 held", "Ir -4.07 -3.91 3.21 held", "Ir -2.72 -4.70 5.42", "Ir -1.36 -0.79 7.60", "Ir -4.07 -5.48 1.00 held", "Ir -2.71 -1.57 3.21 held", "Ir -1.35 -2.34 5.40", "Ir -0.02 -3.13 7.62", "N -4.00 -0.61 9.88", "C -3.20 -1.52 10.74", "C -2.46 -0.75 11.83", "C -1.60 -1.65 12.72", "C -0.85 -0.86 13.80", "C -0.02 -1.73 14.74", "C 0.70 -0.92 15.82", "C 1.54 -1.77 16.77", "C 2.26 -0.95 17.84", "C 3.11 -1.79 18.79", "C 3.81 -0.96 19.87", "C 4.70 -1.79 20.80", "C 5.39 -0.95 21.88", "H -3.64 0.36 9.93", "H -4.99 -0.58 10.15", "H -3.88 -2.28 11.17", "H -2.48 -2.04 10.09", "H -1.82 0.01 11.34", "H -3.18 -0.19 12.46", "H -2.23 -2.42 13.20", "H -0.87 -2.20 12.08", "H -0.19 -0.11 13.31", "H -1.58 -0.28 14.39", "H 0.72 -2.31 14.16", "H -0.68 -2.48 15.22", "H -0.04 -0.35 16.40", "H 1.35 -0.17 15.33", "H 0.90 -2.53 17.26", "H 2.29 -2.35 16.19", "H 1.51 -0.38 18.43", "H 2.89 -0.18 17.35", "H 2.49 -2.56 19.27", "H 3.88 -2.34 18.20", "H 3.05 -0.43 20.47", "H 4.42 -0.17 19.39", "H 4.09 -2.58 21.27", "H 5.46 -2.32 20.19", "H 4.64 -0.46 22.53", "H 6.03 -1.57 22.52", "H 6.01 -0.16 21.43", "N -8.29 -3.28 9.87", "C -7.69 -2.30 10.81", "C -6.92 -3.00 11.92", "C -6.27 -2.06 12.93", "C -5.40 -2.83 13.94", "C -4.70 -1.96 14.98", "C -3.84 -2.78 15.93", "C -3.12 -1.95 16.99", "C -2.26 -2.80 17.94", "C -1.55 -1.98 19.01", "C -0.70 -2.83 19.96", "C -0.00 -2.00 21.04", "C 0.86 -2.85 21.99", "H -9.31 -3.37 9.99", "H -7.88 -4.22 10.00", "H -7.01 -1.65 10.21", "H -8.49 -1.66 11.21", "H -7.59 -3.71 12.45", "H -6.13 -3.62 11.44", "H -5.64 -1.31 12.41", "H -7.05 -1.49 13.47", "H -6.03 -3.58 14.45", "H -4.64 -3.41 13.38", "H -5.46 -1.39 15.56", "H -4.08 -1.20 14.47", "H -3.09 -3.35 15.35", "H -4.47 -3.55 16.43", "H -2.48 -1.19 16.50", "H -3.87 -1.39 17.58", "H -1.51 -3.36 17.35", "H -2.90 -3.56 18.42", "H -0.91 -1.21 18.53", "H -2.30 -1.42 19.60", "H 0.06 -3.38 19.38", "H -1.34 -3.59 20.44", "H 0.63 -1.23 20.56", "H -0.76 -1.45 21.63", "H 1.63 -3.40 21.43", "H 1.37 -2.22 22.74", "H 0.24 -3.59 22.52"]}, "run_times": ["rev-vdW-DF2 relaxation of a molecule in VASP, with the learned potential PET-MAD-S choosing the steps, 2 runs (40 atoms): 335 to 375 s each on 32 vCPUs (AMD EPYC).", "single points of a molecule in VASP, in rev-vdW-DF2, optB88-vdW, BEEF-vdW (40 atoms): 439 s on 32 vCPUs (AMD EPYC).", "single points of a molecule in VASP, in r²SCAN+rVV10 (40 atoms): 391 s on 32 vCPUs (AMD EPYC).", "search over packings with the learned potential PET-MAD-S and D3, 2 runs (52 to 56 atoms): 255 to 336 s each on 16 vCPUs (AMD EPYC).", "rev-vdW-DF2 relaxation in VASP, with the learned potential PET-MAD-S choosing the steps, 9 runs (52 to 108 atoms): 624 to 5,170 s each on 32 vCPUs (AMD EPYC, Intel Xeon).", "rev-vdW-DF2 relaxation in VASP, with the learned potential PET-MAD-S choosing the steps, 7 runs (12 to 28 atoms): 466 to 2,113 s each on 16 vCPUs (AMD EPYC).", "single points in VASP, in rev-vdW-DF2, optB88-vdW, BEEF-vdW, 4 runs (52 to 108 atoms): 1,185 to 4,013 s each on 32 vCPUs (AMD EPYC, Intel Xeon).", "single points in VASP, in r²SCAN+rVV10, 6 runs (12 to 108 atoms): 1,293 to 8,870 s each on 32 vCPUs (AMD EPYC, Intel Xeon).", "single points in VASP, in rev-vdW-DF2, with spin, 3 runs (52 to 108 atoms): 735 to 1,429 s each on 32 vCPUs (AMD EPYC, Intel Xeon).", "single points in VASP, in rev-vdW-DF2, optB88-vdW, BEEF-vdW, 4 runs (12 to 28 atoms): 1,481 to 3,554 s each on 16 vCPUs (AMD EPYC).", "search over packings with the learned potential PET-MAD-S and D3 (108 atoms): 507 s on 32 vCPUs (AMD EPYC)."]}